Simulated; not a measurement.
{"material": "F-43m CuBr(100) on Pmc2₁ InGaN₂(100) [wurtzite (11-20)]", "family": "junctions of semiconductors and insulators", "design": {"substrate": "InGaN2", "film": "CuBr", "fit": 1}, "method": "One abrupt interface between two stoichiometric slabs in vacuum, at 0 K, with the film strained to the substrate. Indices are on the axes of each space group's standard setting. Each crystal was relaxed beforehand in r²SCAN+rVV10 in VASP. The learned potential PET-MAD ranked its faces and endings, and with D3 chose the arrangement, and but for magnetic metals and some other magnets set the film's thinning and inner displacements and each slab's far face, which DFT holds as they are. r²SCAN+rVV10 in our DFT code (PAW, 480 eV, dipole correction) relaxed up to 6 Å on each side of the interface, and the same atoms of each slab alone, for up to three pairs of endings. The values are those of the pair with the highest work of separation less the cost of its two cuts, which is the potential's less what the bare slabs gain in DFT. Band edges are those of the unstrained bulk crystals in HSE06, plus any spin–orbit shift from r²SCAN in VASP, lined up by the atoms' potentials in each slab's middle, and followed to the interface along any field there.", "check_against_measurements": {"summary": "The valence offsets were compared with published measurements on 103 pairs, whatever face was measured, and the conduction offsets on 40, many of them derived from measured gaps. They were 0.91 and 0.93 eV off (root mean square). Half of the valence offsets were within 0.38 eV, but 19 missed by over 1 eV, and the worst by 3.9 eV. Sorted afterwards, those with a face that is said to be made neutral by a partly filled plane, or with a warning of a field, did no better than predicting no change, and those with a gap of over 6 eV were about 1.2 eV off. The work and the dipole are unchecked. About a fifth of the library was added after this comparison: most of its magnets, ordered alloys and semimetals, every crystal of over 24 atoms, and those with Pr, Nd or a noble gas.", "properties": {"valence offset": {"bar": "missed, with a mean error in a change of 0.92 eV, against a bar of 0.35 and 1.76 for predicting no change", "least_change_taken_as_resolved": "0.95 eV"}, "conduction offset": {"bar": "missed, with a mean error in a change of 0.70 eV, against a bar of 0.35 and 1.42 for predicting no change", "least_change_taken_as_resolved": "0.95 eV"}}}, "known_limit": "Our DFT code often warns that a k-mesh, which is shifted off Γ, lacks the crystal's symmetry. For 107 bulk crystals with that warning, the HSE06 gaps were within 0.1 eV of VASP's. Its effect on the slabs is untested.", "warnings": ["Under this face, InGaN₂'s ordered cell has planes with unlike shares of In and Ga, where a random alloy's are alike. So its bare levels and the values belong to this ordering and ending, and needn't be the alloy's.", "InGaN₂ is a small ordered cell, which stands for a crystal whose mixed atoms are usually disordered. Its gap and band edges may differ from a random one's by a few tenths of an eV.", "Nothing tests how far the two crystals would react in time, or whether this interface could be grown. Other faces, endings or oxygen contents can give very different values."], "caution": "Some of these results are doubtful; see the notes after them.", "substrate": {"formula": "InGaN2", "space_group": "Pmc2_1", "lattice_lengths_A": [3.341, 5.848, 5.45], "face": "(100)", "cells_in_the_ending": 1, "outer_planes_before_relaxing": "In₂N₂, Ga₂N₂ at 1.7 Å", "on_the_relaxed_bare_face": "each element's outermost atom lies at a depth of 0.0 Å for N, 0.1 Å for In and 1.6 Å for Ga", "hse06_gap_eV": 1.59, "r2scan_rvv10_gap_without_spin_orbit_coupling_eV": 0.82, "spin_orbit_coupling_included": true, "bare_ionisation_energy_eV": 5.53, "bare_electron_affinity_eV": 3.94}, "film": {"formula": "CuBr", "space_group": "F-43m", "lattice_lengths_A": [5.624, 5.624, 5.624], "face": "(100)", "cells_in_the_ending": 2, "outer_planes_before_relaxing": "Cu, Br₂ at 1.4 Å, Cu₂ at 2.8 Å", "on_the_relaxed_bare_face": "each element's outermost atom lies at a depth of 0.0 Å for Br and 0.4 Å for Cu", "note": "The lattice lengths are the unstrained crystal's, and the bare levels the strained film's.", "hse06_gap_eV": 2.19, "r2scan_rvv10_gap_without_spin_orbit_coupling_eV": 0.88, "spin_orbit_coupling_included": true, "bare_ionisation_energy_eV": 5.77, "bare_electron_affinity_eV": 3.59}, "fit": "2 cells of CuBr(100) on 1 of InGaN₂(100), with [001] along [001], in 31.9 Å² and 88 atoms; the film is strained by +4.0% and −3.1% in the plane and −0.6% along its normal", "values": {"valence_offset_eV": 0.04, "conduction_offset_eV": 0.63, "work_of_separation_J_per_m2": 1.22, "shortest_distance_across_A": 1.87, "interface_dipole_eV": 0.28, "alignment": "between types I and II, as the two valence edges are nearly level"}, "standard_errors": {}, "definitions": {"valence_offset_eV": "The film's valence edge less the substrate's.", "conduction_offset_eV": "The film's conduction edge less the substrate's.", "work_of_separation_J_per_m2": "The energy to part the interface into two relaxed slabs, with the film still strained.", "shortest_distance_across_A": "The shortest distance between an atom of the substrate and one of the film.", "interface_dipole_eV": "How far joining raises the film's levels against the substrate's, from where a common vacuum level puts them."}, "search": ["the learned potential PET-MAD, with D3's dispersion, relaxed 32 placings of 4 pairs of endings, and has a work of separation of 1.17 J/m² for this one", "InGaN₂ ends, before relaxing and in one cell of its face, in In₂N₂, Ga₂N₂ at 1.7 Å", "CuBr(100) is made neutral by a partly filled outer plane, and ends, before relaxing and in 2 cells of its face, in Cu, Br₂ at 1.4 Å, Cu₂ at 2.8 Å", "InGaN₂'s indices are on its ordered cell's axes, and its (100) is the (11-20) face of its parent wurtzite"], "other_endings": ["in the same DFT with InGaN₂ ending in Ga₂N₂, In₂N₂ at 1.7 Å, which ranks 0.22 J/m² behind: valence offset +0.52 eV, conduction offset +1.11 eV, dipole −0.42 eV and work of separation 1.00 J/m², with a bare ionisation energy of 6.71 eV for InGaN₂ and Cu–N nearest across (its joined cell's furthest atom, of Cu, moved 1.50 Å; less sure, for charge in r²SCAN's own bands, a rearranged joined cell and a rearranged bare slab)", "in the same DFT with InGaN₂ ending in Ga₂N₂, In₂N₂ at 1.7 Å and CuBr ending in Br, Cu₂ at 1.4 Å, Br₂ at 2.8 Å, which ranks 0.33 J/m² behind: valence offset +1.08 eV, conduction offset +1.67 eV, dipole +0.74 eV and work of separation 1.06 J/m², with a bare ionisation energy of 6.71 eV for InGaN₂, a bare ionisation energy of 6.37 eV for CuBr and Cu–N nearest across (its joined cell's furthest atom, of Br, moved 1.01 Å; less sure, for charge in r²SCAN's own bands)"], "bonding": "shortest distance across 1.87 Å (Cu–N, the film's atom first); contacts within 1.17 times their covalent radii and 0.7 Å of both atoms' shortest: Cu–N 3.1 per nm² at 1.87 Å, Br–In 6.3 per nm² at 2.80–2.85 Å", "structure": {"cell_A": [[5.45, 0.0, 0.0], [0.0, 5.848, 0.0], [0.0, 0.0, 57.6]], "symbols": "Ga Ga N N In In N N Ga Ga N N In In N N Ga Ga N N In In N N Ga Ga N N In In N N Ga Ga N N In In N N Ga Ga N N In In N N Ga Ga N N In In N N Cu Br Br Cu Cu Br Br Cu Cu Br Br Cu Cu Br Br Cu Cu Br Br Cu Cu Br Br Cu Cu Br Br Cu Cu Br Br Cu", "substrate_atoms": 56, "positions_from_the_learned_potential_A": [[2.82, 3.64, 7.13], [0.09, 2.21, 7.13], [4.62, 3.78, 6.8], [1.89, 2.07, 6.81], [5.43, 4.88, 8.44], [2.7, 0.97, 8.44], [2.15, 4.76, 8.55], [4.87, 1.09, 8.55], [2.74, 3.85, 10.22], [0.01, 2.0, 10.22], [4.68, 3.78, 10.17], [1.96, 2.07, 10.17], [0.0, 4.84, 11.85], [2.73, 1.01, 11.85], [2.17, 4.77, 11.85], [4.9, 1.08, 11.85], [2.73, 3.86, 13.52], [0.01, 1.99, 13.52], [4.68, 3.76, 13.52], [1.95, 2.09, 13.52], [0.0, 4.84, 15.2], [2.73, 1.01, 15.2], [2.17, 4.77, 15.2], [4.9, 1.08, 15.2], [2.73, 3.86, 16.87], [0.01, 1.99, 16.87], [4.68, 3.76, 16.87], [1.95, 2.09, 16.87], [0.0, 4.84, 18.54], [2.73, 1.01, 18.54], [2.17, 4.77, 18.54], [4.9, 1.08, 18.54], [2.73, 3.86, 20.21], [0.01, 1.99, 20.21], [4.68, 3.76, 20.21], [1.95, 2.09, 20.21], [0.0, 4.84, 21.88], [2.73, 1.01, 21.88], [2.17, 4.77, 21.88], [4.9, 1.08, 21.88], [2.73, 3.86, 23.55], [0.01, 1.99, 23.55], [4.68, 3.76, 23.55], [1.95, 2.09, 23.55], [5.45, 4.84, 25.22], [2.72, 1.01, 25.22], [2.17, 4.77, 25.19], [4.89, 1.08, 25.21], [2.71, 3.88, 26.89], [5.45, 2.0, 26.87], [4.66, 3.77, 26.91], [1.94, 2.1, 26.92], [0.08, 4.89, 28.51], [2.75, 0.91, 28.5], [2.15, 4.78, 28.47], [4.87, 1.09, 28.51], [3.67, 5.76, 50.33], [5.26, 1.46, 50.8], [2.21, 4.04, 50.6], [3.55, 2.36, 49.34], [0.63, 5.51, 49.4], [4.91, 4.03, 47.84], [2.17, 1.1, 47.82], [3.58, 5.52, 46.45], [0.85, 2.6, 46.45], [4.94, 1.13, 45.05], [2.21, 4.06, 45.05], [3.58, 2.6, 43.66], [0.85, 5.52, 43.66], [4.94, 4.06, 42.26], [2.21, 1.13, 42.26], [3.58, 5.52, 40.86], [0.85, 2.6, 40.86], [4.94, 1.13, 39.46], [2.21, 4.06, 39.46], [3.58, 2.6, 38.07], [0.85, 5.52, 38.07], [4.94, 4.06, 36.67], [2.21, 1.13, 36.67], [3.55, 5.51, 35.28], [0.83, 2.6, 35.29], [4.96, 1.1, 33.89], [2.28, 3.98, 33.89], [3.7, 2.46, 32.36], [1.05, 5.52, 32.55], [4.82, 4.27, 31.2], [1.96, 1.39, 31.15], [5.07, 2.31, 29.92]], "relaxed_positions_A": [[2.82, 3.64, 7.13], [0.09, 2.21, 7.13], [4.62, 3.78, 6.8], [1.89, 2.07, 6.81], [5.43, 4.88, 8.44], [2.7, 0.97, 8.44], [2.15, 4.76, 8.55], [4.87, 1.09, 8.55], [2.74, 3.85, 10.22], [0.01, 2.0, 10.22], [4.68, 3.78, 10.17], [1.96, 2.07, 10.17], [0.0, 4.84, 11.85], [2.73, 1.01, 11.85], [2.17, 4.77, 11.85], [4.9, 1.08, 11.85], [2.73, 3.86, 13.52], [0.01, 1.99, 13.52], [4.68, 3.76, 13.52], [1.95, 2.09, 13.52], [0.0, 4.84, 15.2], [2.73, 1.01, 15.2], [2.17, 4.77, 15.2], [4.9, 1.08, 15.2], [2.73, 3.86, 16.87], [0.01, 1.99, 16.87], [4.68, 3.76, 16.87], [1.95, 2.09, 16.87], [0.0, 4.84, 18.54], [2.73, 1.01, 18.54], [2.17, 4.77, 18.54], [4.9, 1.08, 18.54], [2.73, 3.86, 20.21], [0.01, 1.99, 20.21], [4.68, 3.76, 20.21], [1.95, 2.09, 20.21], [0.0, 4.84, 21.88], [2.73, 1.01, 21.88], [2.17, 4.77, 21.88], [4.9, 1.08, 21.88], [2.73, 3.86, 23.55], [0.01, 1.99, 23.55], [4.68, 3.76, 23.55], [1.95, 2.09, 23.55], [5.45, 4.84, 25.22], [2.71, 1.02, 25.23], [2.17, 4.77, 25.18], [4.89, 1.09, 25.21], [2.71, 3.89, 26.89], [5.45, 2.01, 26.87], [4.66, 3.78, 26.91], [1.94, 2.1, 26.92], [0.07, 4.89, 28.52], [2.74, 0.93, 28.51], [2.15, 4.79, 28.46], [4.87, 1.09, 28.5], [3.67, 5.76, 50.35], [5.27, 1.46, 50.81], [2.22, 4.04, 50.61], [3.56, 2.36, 49.36], [0.63, 5.51, 49.41], [4.92, 4.03, 47.85], [2.18, 1.09, 47.84], [3.58, 5.52, 46.46], [0.86, 2.59, 46.46], [4.95, 1.13, 45.07], [2.22, 4.06, 45.07], [3.58, 2.59, 43.67], [0.86, 5.52, 43.67], [4.95, 4.06, 42.27], [2.22, 1.13, 42.27], [3.58, 5.52, 40.88], [0.86, 2.59, 40.88], [4.95, 1.13, 39.48], [2.22, 4.06, 39.48], [3.58, 2.59, 38.08], [0.86, 5.52, 38.08], [4.95, 4.06, 36.68], [2.22, 1.13, 36.68], [3.55, 5.51, 35.29], [0.84, 2.6, 35.29], [4.96, 1.09, 33.91], [2.29, 3.98, 33.9], [3.71, 2.46, 32.36], [1.04, 5.49, 32.55], [4.81, 4.27, 31.2], [1.96, 1.38, 31.17], [5.06, 2.3, 29.92]], "largest_force_eV_per_A": 0.015}, "notes_on_the_results": {"warnings": ["CuBr's bare levels, and so the dipole, are those of its partly filled plane, and may be far from a real surface's. So may the line-up, where the crystals hardly bond.", "The joined cell has rearranged, moving an atom of Cu in CuBr by 1.3 Å, and another search could end elsewhere.", "Alone, the slab of CuBr has rearranged, moving an atom of Cu by 1.7 Å. Its bare levels are that slab's, and the work is measured against it."]}, "run_times": ["structure search with the learned potential PET-MAD and D3 (88 atoms): 317 s on 16 vCPUs (AMD EPYC).", "r²SCAN+rVV10 potentials and edges of a bulk crystal in our DFT code, 2 runs (2 to 8 atoms): 4 to 6 s each on 16 vCPUs (AMD EPYC).", "HSE06 band edges of a bulk crystal in our DFT code, 2 runs (2 to 8 atoms): 6 to 22 s each on 16 vCPUs (AMD EPYC).", "r²SCAN+rVV10 relaxation of a slab in our DFT code, 7 runs (32 to 88 atoms): 49 to 597 s each on 16 vCPUs (AMD EPYC, Intel Xeon).", "r²SCAN+rVV10 single point of a slab in our DFT code, 7 runs (32 to 88 atoms): 16 to 275 s each on 16 vCPUs (AMD EPYC, Intel Xeon)."]}